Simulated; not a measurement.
{"title": "Ordered monolayers of R–PO(OH)₂ (R = phenyl) on bare monoclinic HfO₂(-111)", "method": "Plane-wave PAW DFT in VASP 6.6.1, at 0 K with no vibrations. rev-vdW-DF2 relaxed the structures, and r²SCAN+rVV10, optB88-vdW and BEEF-vdW are single points on those. The three vdW-DFs use VASP's recommended PAW datasets at 500 eV, and r²SCAN+rVV10 harder ones at 600 eV. The single points have real-space projectors, a dipole correction and on a metal a finer mesh of k-points than the relaxations. Smearing is Gaussian, of 0.15 eV on a metal and otherwise 0.03, and energies are extrapolated to none. At each density, rigid molecules with extended chains were packed from random starts, the learned potential PET-MAD-S with D3 relaxed and varied the best of those, and DFT relaxed the lowest few. The free molecule is the lowest of up to four conformers, with its chain extended. A second search on the potential began from the lowest arrangements of the heads and their protons that it had found with ethyl tails. Where a layer seemed to lie too high it had a further start, which was built from a like layer with another tail or on a like face, or came from a longer search on the potential.", "known_errors": "This kind of calculation missed our marks against measured monolayers, each of which was compared at its measured density, or else at the one with the lowest energy per molecule. For 33 layers the change of work function was off by 0.5 to 0.6 eV (69 to 87%, by the functional), mostly too negative, which is about as poor as guessing one value. Only 8 of those were measured from a clean face, and there rev-vdW-DF2 was off by 0.4 eV (56%). The tilts of 22 were off by 23° (109%), mostly too large. The thicknesses of 13 were off by 18%, and the densities of 18 by 19%, both mostly too small. The energies are unchecked. A second, harder search of 55 random layers found a packing over 0.1 eV lower for 3 of them, by up to 0.3 eV (16%). It moved their changes of work function, which depend strongly on the packing, by about 0.14 eV (12%) on average, and by up to 1.6 eV. Finer k-points moved 16 layers' energies by at most 0.02 eV (0.3% on average). The layer is a perfect crystal with at most three molecules in its cell, on a flat face. So small a cell can space the heads unevenly, which overstates a layer's crowding. A real layer has disordered chains, domains and pinholes, and may rebuild the face, as thiolates do on Cu, Ag and Au by binding adatoms. The search started from the stated form of the head, with acidic protons free to move, so another form may be lower. No barrier to forming the layer, or to its falling apart, was calculated. The energies leave out the entropy that a gas loses on binding, and any solvent, so they don't by themselves say which density forms. ", "face": {"name": "bare monoclinic HfO₂(-111)", "made": "The slab was cut from the bulk crystal, with 3 trilayers, of which the lowest is held. Its back is bare and relaxed. It keeps the lattice constants of r²SCAN+rVV10, and was relaxed again in each layer's own cell."}, "molecule": {"formula": "C₆H₇O₃P", "smiles": "OP(=O)(O)c1ccccc1", "R": "phenyl"}, "equation": "R–PO(OH)₂ → RPO₃H* + H*", "notation": "* marks what is on the face, and a negative energy is downhill from the clean face and the gas. The H* is on one of the face's anions. A tilt is from the face's normal, and the thickness runs from the clean face's highest atom to each molecule's highest, both other than H, and is averaged over the cell's molecules. The change of work function is that of the vacuum level over the face, against that under the slab. It leaves out band bending.", "layers": [{"molecules_per_nm²": 4.58, "area_per_molecule_Å²": 21.8, "molecules_in_the_cell": 2, "k_points": "3×3", "energy_of_the_equation_per_molecule_eV": {"rev-vdW-DF2": -2.84, "r²SCAN+rVV10": -3.16, "optB88-vdW": -3.11, "BEEF-vdW": -2.01}, "energy_per_area_in_rev-vdW-DF2_eV_per_nm²": -13.0, "change_of_work_function_eV": {"rev-vdW-DF2": -1.59, "r²SCAN+rVV10": -1.54, "optB88-vdW": -1.58, "BEEF-vdW": -1.48}, "tilt_of_each_tail_degrees": [17, 37], "thickness_Å": 6.1, "each_molecule's_bonds_to_the_face_Å": ["O–Hf 2.12, O–Hf 2.25", "O–Hf 2.21"], "packings_relaxed_with_the_potential": 465, "DFT's_other_packings_above_it_eV_per_molecule": [0.08, 0.22], "doubts": ["Some of these results are doubtful; see the notes after them."], "notes_on_the_results": {"doubts": ["A proton has passed between the cell's heads, which hold 0 and 2 acidic H, so the equation gives only their average form."]}}, {"molecules_per_nm²": 2.29, "area_per_molecule_Å²": 43.7, "molecules_in_the_cell": 1, "k_points": "3×3", "energy_of_the_equation_per_molecule_eV": {"rev-vdW-DF2": -3.81, "r²SCAN+rVV10": -4.25, "optB88-vdW": -3.98, "BEEF-vdW": -3.17}, "energy_per_area_in_rev-vdW-DF2_eV_per_nm²": -8.7, "change_of_work_function_eV": {"rev-vdW-DF2": -1.47, "r²SCAN+rVV10": -1.43, "optB88-vdW": -1.47, "BEEF-vdW": -1.35}, "tilt_of_each_tail_degrees": [10], "thickness_Å": 6.0, "each_molecule's_bonds_to_the_face_Å": ["O–Hf 2.12, O–Hf 2.14, O–Hf 2.22"], "packings_relaxed_with_the_potential": 212, "DFT's_other_packings_above_it_eV_per_molecule": [0.06, 0.2], "notes_on_the_results": {"doubts": ["Protons moved as it relaxed. In each cell the molecules have given 2 to the face, where by the equation they give 1. The values are of the relaxed structure."]}}], "between_the_densities": {"molecules_per_nm²_with_the_lowest_energy_per_molecule": {"rev-vdW-DF2": 2.29, "r²SCAN+rVV10": 2.29, "optB88-vdW": 2.29, "BEEF-vdW": 2.29}, "one_density_is_within_0.05_eV_of_the_lowest_in_every_method": true, "energy_of_each_added_molecule_eV": {"from 2.29 to 4.58 per nm²": {"rev-vdW-DF2": -1.9, "r²SCAN+rVV10": -2.1, "optB88-vdW": -2.2, "BEEF-vdW": -0.8}}, "note": "An added molecule's energy is a small difference between two layers, which magnifies their errors several times."}, "structure_of_one_layer": {"molecules_per_nm²": 4.58, "cell_Å": [[6.265, 3.678, 0.0], [-5.605, 3.678, 0.0], [0.0, 0.0, 36.0]], "atoms_Å": ["O -3.95 3.17 1.00 held", "O 4.99 4.09 1.45 held", "O -1.22 4.18 1.55 held", "Hf -2.43 2.31 1.90 held", "O 2.56 4.31 1.95 held", "Hf 3.79 2.56 2.16 held", "Hf 0.65 3.77 2.45 held", "O 1.77 1.99 2.14 held", "Hf -5.03 3.99 2.42 held", "O 0.22 5.78 2.94 held", "O -0.57 2.21 3.15 held", "O -3.36 3.06 3.49 held", "O 3.73 2.91 4.13", "O 1.04 3.84 4.50", "O 0.24 0.28 4.74", "Hf -0.12 5.70 5.04", "O -1.40 4.10 5.20", "Hf -0.28 2.26 5.29", "Hf -3.34 3.49 5.49", "O -2.21 1.68 5.57", "Hf 2.78 3.79 5.76", "O 1.79 1.82 6.07", "O 1.62 5.60 6.27", "O 4.49 2.87 6.61", "O -0.24 2.74 7.31", "O -3.00 3.51 7.66", "O 2.47 3.74 7.88", "Hf 1.45 1.74 8.17", "O -5.39 3.82 8.42", "Hf 1.98 5.70 8.48", "Hf 4.50 3.17 8.63", "O 0.07 5.11 8.73", "Hf -1.25 3.58 8.90", "O -2.17 1.57 9.12", "O -2.37 5.35 9.21", "O 0.44 2.65 9.78", "O 2.18 8.37 11.45", "P 2.79 6.96 11.49", "O 4.29 7.01 11.02", "O 2.05 5.97 10.57", "C 2.76 6.44 13.21", "C 3.24 7.33 14.19", "C 3.31 6.92 15.52", "C 2.93 5.63 15.88", "C 2.42 4.76 14.92", "C 2.32 5.17 13.59", "H 2.37 1.95 11.93", "H 3.54 8.34 13.93", "H 3.69 7.61 16.28", "H 3.02 5.30 16.92", "H 2.12 3.75 15.19", "H 1.90 4.51 12.84", "O 3.01 2.67 12.43", "P 4.53 2.77 12.13", "O 4.81 3.47 10.81", "O 5.17 1.33 12.22", "C 5.23 3.66 13.51", "C 5.31 3.03 14.76", "C 5.78 3.73 15.87", "C 6.18 5.07 15.73", "C 6.09 5.70 14.49", "C 5.61 5.00 13.39", "H 4.60 0.61 11.79", "H 5.02 1.98 14.86", "H 5.86 3.24 16.84", "H 6.55 5.62 16.60", "H 6.38 6.75 14.38", "H 5.53 5.50 12.42", "H -5.01 5.75 10.58", "H -2.07 1.45 10.10"]}, "run_times": ["rev-vdW-DF2 relaxation of a molecule in VASP, with the learned potential PET-MAD-S choosing the steps, 2 runs (17 atoms): 363 to 450 s each on 32 vCPUs (AMD EPYC, Intel Xeon).", "single points of a molecule in VASP, in rev-vdW-DF2, optB88-vdW, BEEF-vdW (17 atoms): 207 s on 32 vCPUs (Intel Xeon).", "single points of a molecule in VASP, in r²SCAN+rVV10 (17 atoms): 248 s on 32 vCPUs (AMD EPYC).", "search over packings with the learned potential PET-MAD-S and D3, 10 runs (62 to 70 atoms): 293 to 1,106 s each on 32 vCPUs (AMD EPYC, Intel Xeon).", "rev-vdW-DF2 relaxation in VASP, with the learned potential PET-MAD-S choosing the steps, 6 runs (53 to 70 atoms): 205 to 3,329 s each on 32 vCPUs (AMD EPYC).", "rev-vdW-DF2 relaxation in VASP, with the learned potential PET-MAD-S choosing the steps, 3 runs (36 atoms): 428 to 1,396 s each on 16 vCPUs (AMD EPYC, Intel Xeon).", "single points in VASP, in rev-vdW-DF2, optB88-vdW, BEEF-vdW, 2 runs (53 to 70 atoms): 310 to 811 s each on 32 vCPUs (AMD EPYC, Intel Xeon).", "single points in VASP, in r²SCAN+rVV10, 3 runs (36 to 70 atoms): 617 to 1,269 s each on 32 vCPUs (AMD EPYC, Intel Xeon).", "single points in VASP, in rev-vdW-DF2, with spin, 2 runs (53 to 70 atoms): 342 to 388 s each on 32 vCPUs (AMD EPYC).", "single points in VASP, in rev-vdW-DF2, optB88-vdW, BEEF-vdW (36 atoms): 701 s on 16 vCPUs (AMD EPYC).", "search over packings with the learned potential PET-MAD-S and D3, 10 runs (49 to 53 atoms): 281 to 405 s each on 16 vCPUs (AMD EPYC, Intel Xeon)."]}